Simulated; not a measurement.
{"material": "I-4 Cu₂ZnGeTe₄(001) on Pnma Sb₂Se₃(100)", "family": "junctions of semiconductors and insulators", "design": {"substrate": "Sb2Se3", "film": "Cu2ZnGeTe4", "fit": 1}, "method": "One abrupt interface between two stoichiometric slabs in vacuum, at 0 K, with the film strained to the substrate. Indices are on the axes of each space group's standard setting. Each crystal was relaxed beforehand in r²SCAN+rVV10 in VASP. The learned potential PET-MAD ranked its faces and endings, and with D3 chose the arrangement, and but for magnetic metals and some other magnets set the film's thinning and inner displacements and each slab's far face, which DFT holds as they are. r²SCAN+rVV10 in our DFT code (PAW, 480 eV, dipole correction) relaxed up to 6 Å on each side of the interface, and the same atoms of each slab alone, for up to three pairs of endings. The values are those of the pair with the highest work of separation less the cost of its two cuts, which is the potential's less what the bare slabs gain in DFT. A further search with PET-MAD and D3 then tried the film's other turns and mirror images, with the endings that had ranked first. The best placing of each was relaxed in the same way. They're ranked against single points of the first search's leading pair on that build, whose relaxed bare substrate they use where they share it. Another orientation is ranked by its joined cell's energy, as far as that holds with and without the change in the bare film's. A lead of under 0.05 J/m² counts as a tie, or under 0.2 where a cell has rearranged. Band edges are those of the unstrained bulk crystals in HSE06, plus any spin–orbit shift, lined up by the atoms' potentials in each slab's middle, and followed to the interface along any field there. The spin–orbit shifts of Cu₂ZnGeTe₄ are HSE06's own, on that build. They're how far the whole zone's edges move, against the mean potential, when the coupling is turned on. The spin–orbit shifts of Sb₂Se₃ are from r²SCAN in VASP. A bare slab's levels follow its field only until a band edge reaches the Fermi level, but the dipole follows it all the way, as the joined cell's levels do.", "check_against_measurements": {"summary": "The valence offsets were compared with published measurements on 103 pairs, whatever face was measured, and the conduction offsets on 40, many of them derived from measured gaps. They were 0.91 and 0.93 eV off (root mean square). Half of the valence offsets were within 0.38 eV, but 19 missed by over 1 eV, and the worst by 3.9 eV. Sorted afterwards, those with a face that is said to be made neutral by a partly filled plane, or with a warning of a field, did no better than predicting no change, and those with a gap of over 6 eV were about 1.2 eV off. The work and the dipole are unchecked. About a fifth of the library was added after this comparison: most of its magnets, ordered alloys and semimetals, every crystal of over 24 atoms, and those with Pr, Nd or a noble gas.", "properties": {"valence offset": {"bar": "missed, with a mean error in a change of 0.92 eV, against a bar of 0.35 and 1.76 for predicting no change", "least_change_taken_as_resolved": "0.95 eV"}, "conduction offset": {"bar": "missed, with a mean error in a change of 0.70 eV, against a bar of 0.35 and 1.42 for predicting no change", "least_change_taken_as_resolved": "0.95 eV"}}}, "known_limit": "Our DFT code often warns that a k-mesh, which is shifted off Γ, lacks the crystal's symmetry. For 107 bulk crystals with that warning, the HSE06 gaps were within 0.1 eV of VASP's. Its effect on the slabs is untested.", "warnings": ["Nothing tests how far the two crystals would react in time, or whether this interface could be grown. Other faces, endings or oxygen contents can give very different values."], "caution": "Some of these results are doubtful; see the notes after them.", "substrate": {"formula": "Sb2Se3", "space_group": "Pnma", "lattice_lengths_A": [11.993, 3.991, 11.636], "face": "(100)", "cells_in_the_ending": 1, "outer_planes_before_relaxing": "Se, SbSe at 0.9 Å, SbSe at 2.0 Å, SbSe at 3.0 Å", "on_the_relaxed_bare_face": "each element's outermost atom lies at a depth of 0.0 Å for Se and 0.9 Å for Sb", "hse06_gap_eV": 1.34, "r2scan_rvv10_gap_without_spin_orbit_coupling_eV": 1.12, "spin_orbit_coupling_included": true, "bare_ionisation_energy_eV": 5.47, "bare_electron_affinity_eV": 4.13}, "film": {"formula": "Cu2ZnGeTe4", "space_group": "I-4", "lattice_lengths_A": [5.994, 5.994, 11.93], "face": "(001)", "cells_in_the_ending": 2, "outer_planes_before_relaxing": "CuGe, Te₄ at 1.5 Å, Cu₂Zn₂ at 3.0 Å", "on_the_relaxed_bare_face": "each element's outermost atom lies at a depth of 0.0 Å for Cu, 0.1 Å for Ge, 0.1 Å for Te and 1.6 Å for Zn", "note": "The lattice lengths are the unstrained crystal's, and the bare levels the strained film's.", "hse06_gap_eV": 0.33, "r2scan_rvv10_gap_without_spin_orbit_coupling_eV": 0.05, "spin_orbit_coupling_included": true, "bare_ionisation_energy_eV": null, "bare_electron_affinity_eV": null}, "fit": "4 cells of Cu₂ZnGeTe₄(001) on 3 of Sb₂Se₃(100), with [100] along [001], in 139.3 Å² and 248 atoms; the film is strained by −0.1% and −2.9% in the plane and +2.0% along its normal", "values": {"valence_offset_eV": 0.91, "conduction_offset_eV": -0.1, "work_of_separation_J_per_m2": 0.27, "shortest_distance_across_A": 2.42, "interface_dipole_eV": 0.76, "alignment": "between types I and II, as the two conduction edges are nearly level"}, "standard_errors": {"valence_offset_eV": 0.05, "conduction_offset_eV": 0.05, "interface_dipole_eV": 0.06}, "definitions": {"valence_offset_eV": "The film's valence edge less the substrate's.", "conduction_offset_eV": "The film's conduction edge less the substrate's.", "work_of_separation_J_per_m2": "The energy to part the interface into two relaxed slabs, with the film still strained.", "shortest_distance_across_A": "The shortest distance between an atom of the substrate and one of the film.", "interface_dipole_eV": "How far joining raises the film's levels against the substrate's, from where a common vacuum level puts them.", "standard_errors": "Rough allowances for tied endings, a field in a slab, charge in r²SCAN's bands or a semimetal's gap on the k-mesh. They aren't statistical, and leave out the method's own error."}, "search": ["the learned potential PET-MAD, with D3's dispersion, relaxed 32 placings in its first search and 32 more in its further one, and has a work of separation of 0.32 J/m² for the reported placing", "Sb₂Se₃ ends, before relaxing and in one cell of its face, in Se, SbSe at 0.9 Å, SbSe at 2.0 Å, SbSe at 3.0 Å", "Cu₂ZnGeTe₄(001) is made neutral by a partly filled outer plane, and ends, before relaxing and in 2 cells of its face, in CuGe, Te₄ at 1.5 Å, Cu₂Zn₂ at 3.0 Å"], "other_endings": ["in the same functional, on the earlier build, with the film's [010] along the substrate's [001], which ranks 0.01 J/m² behind: valence offset +0.81 eV, conduction offset −0.21 eV, dipole +0.64 eV and work of separation 0.26 J/m², with Cu–Se nearest across (its joined cell's furthest atom, of Cu, moved 1.90 Å; less sure, for a field in a slab, next to no gap in the joined cell, a rearranged joined cell and a rearranged bare slab)"], "bonding": "shortest distance across 2.42 Å (Cu–Se, the film's atom first); contacts within 1.17 times their covalent radii and 0.7 Å of both atoms' shortest: Cu–Se 1.4 per nm² at 2.42–2.49 Å, Ge–Se 0.7 per nm² at 2.60 Å", "structure": {"cell_A": [[0.0, 11.636, 0.0], [-11.974, 0.0, 0.0], [0.0, 0.0, 61.44]], "symbols": "Se Sb Se Se Sb Sb Se Se Sb Se Se Sb Se Se Sb Sb Se Se Sb Se Se Sb Se Se Sb Sb Se Se Sb Se Se Sb Se Se Sb Sb Se Se Sb Se Se Sb Se Se Sb Sb Se Se Sb Se Se Sb Se Se Sb Sb Se Se Sb Se Se Sb Se Se Sb Sb Se Se Sb Se Se Sb Se Se Sb Sb Se Se Sb Se Se Sb Se Se Sb Sb Se Se Sb Se Se Sb Se Se Sb Sb Se Se Sb Se Se Sb Se Se Sb Sb Se Se Sb Se Se Sb Se Se Sb Sb Se Se Sb Se Cu Ge Te Te Te Te Cu Zn Cu Zn Te Te Te Te Cu Ge Cu Ge Te Te Te Te Cu Zn Cu Zn Te Te Te Te Cu Ge Cu Ge Te Te Te Te Cu Zn Cu Zn Te Te Te Te Cu Ge Cu Ge Te Te Te Te Cu Zn Cu Zn Te Te Te Te Cu Ge Cu Ge Te Te Te Te Cu Zn Cu Zn Te Te Te Te Cu Ge Cu Ge Te Te Te Te Cu Zn Cu Zn Te Te Te Te Cu Ge Cu Ge Te Te Te Te Cu Zn Cu Zn Te Te Te Te Cu Ge Cu Ge Te Te Te Te Cu Zn Cu Zn Te Te Te Te Cu Ge", "substrate_atoms": 120, "positions_from_the_learned_potential_A": [[-6.99, 2.22, 6.96], [-5.0, 0.53, 7.83], [-5.0, 5.28, 7.78], [-6.99, 10.08, 8.96], [-6.99, 4.04, 9.02], [-4.99, 7.88, 9.94], [-4.99, 1.49, 10.21], [-6.99, 6.42, 11.04], [-6.99, 11.21, 11.29], [-4.99, 9.39, 12.11], [-6.99, 3.57, 13.07], [-4.99, 5.38, 13.84], [-4.99, 0.63, 14.06], [-6.99, 7.3, 14.95], [-6.99, 2.0, 15.23], [-4.99, 9.64, 15.95], [-4.99, 4.33, 16.23], [-6.99, 11.0, 17.12], [-6.99, 6.26, 17.33], [-4.99, 8.07, 18.11], [-6.99, 2.25, 19.06], [-4.99, 0.44, 19.84], [-4.99, 5.18, 20.05], [-6.99, 10.15, 20.94], [-6.99, 3.82, 21.22], [-4.99, 7.81, 21.94], [-4.99, 1.49, 22.22], [-6.99, 6.45, 23.11], [-6.99, 11.2, 23.32], [-4.99, 9.39, 24.1], [-7.0, 3.62, 25.13], [-5.01, 5.51, 25.89], [-5.08, 0.63, 26.1], [-7.0, 7.38, 26.99], [-7.07, 2.04, 27.23], [-5.01, 10.13, 27.84], [-5.0, 4.37, 28.28], [-6.95, 11.03, 29.37], [-6.94, 6.27, 29.38], [-4.9, 7.87, 30.19], [-3.0, 2.22, 6.96], [-1.01, 0.53, 7.83], [-1.0, 5.28, 7.78], [-2.99, 10.08, 8.96], [-3.0, 4.04, 9.02], [-1.0, 7.88, 9.94], [-1.0, 1.49, 10.21], [-3.0, 6.42, 11.04], [-3.0, 11.21, 11.29], [-1.0, 9.39, 12.11], [-2.99, 3.57, 13.07], [-1.0, 5.38, 13.84], [-1.0, 0.63, 14.06], [-2.99, 7.3, 14.95], [-2.99, 2.0, 15.23], [-1.0, 9.64, 15.95], [-1.0, 4.33, 16.23], [-2.99, 11.0, 17.12], [-2.99, 6.26, 17.33], [-1.0, 8.07, 18.11], [-2.99, 2.25, 19.06], [-1.0, 0.44, 19.84], [-1.0, 5.18, 20.05], [-2.99, 10.15, 20.94], [-2.99, 3.82, 21.22], [-1.0, 7.81, 21.94], [-1.0, 1.49, 22.22], [-2.99, 6.45, 23.11], [-2.99, 11.2, 23.32], [-1.0, 9.39, 24.1], [-3.08, 3.64, 25.03], [-1.03, 5.47, 25.86], [-0.99, 0.75, 26.03], [-2.97, 7.27, 26.93], [-2.89, 2.19, 27.22], [-1.05, 9.97, 27.92], [-0.99, 4.15, 28.14], [-3.02, 11.22, 29.19], [-3.07, 6.16, 29.33], [-1.11, 8.21, 29.97], [-10.98, 2.22, 6.96], [-8.99, 0.53, 7.83], [-8.99, 5.28, 7.78], [-10.98, 10.08, 8.96], [-10.98, 4.04, 9.02], [-8.99, 7.88, 9.94], [-8.98, 1.49, 10.21], [-10.98, 6.42, 11.04], [-10.98, 11.21, 11.29], [-8.98, 9.39, 12.11], [-10.98, 3.57, 13.07], [-8.98, 5.38, 13.84], [-8.98, 0.63, 14.06], [-10.98, 7.3, 14.95], [-10.98, 2.0, 15.23], [-8.98, 9.64, 15.95], [-8.98, 4.33, 16.23], [-10.98, 11.0, 17.12], [-10.98, 6.26, 17.33], [-8.98, 8.07, 18.11], [-10.98, 2.25, 19.06], [-8.98, 0.44, 19.84], [-8.98, 5.18, 20.05], [-10.98, 10.15, 20.94], [-10.98, 3.82, 21.22], [-8.98, 7.81, 21.94], [-8.98, 1.49, 22.22], [-10.98, 6.45, 23.11], [-10.98, 11.2, 23.32], [-8.98, 9.39, 24.1], [-10.91, 3.64, 25.0], [-8.99, 5.5, 25.89], [-8.94, 0.59, 26.1], [-11.03, 7.3, 27.0], [-10.96, 2.17, 27.16], [-8.92, 9.75, 28.11], [-9.04, 4.39, 28.28], [-10.96, 11.21, 29.2], [-10.91, 6.33, 29.41], [-9.03, 8.04, 30.22], [-10.0, 5.9, 53.32], [-0.28, 2.49, 54.48], [-6.56, 4.37, 54.18], [-8.99, 8.04, 54.21], [-0.22, 5.16, 54.37], [-2.76, 8.37, 54.16], [-4.7, 3.46, 52.67], [-1.6, 0.41, 52.65], [-4.74, 9.34, 52.72], [-1.76, 6.48, 52.62], [-3.23, 10.63, 51.04], [-0.21, 2.07, 51.14], [-3.2, 4.86, 51.15], [-0.15, 7.9, 51.06], [-1.67, 9.29, 49.56], [-4.67, 6.38, 49.56], [-1.67, 3.48, 49.56], [-10.65, 6.38, 49.56], [-3.11, 2.02, 48.02], [-0.24, 10.75, 48.02], [-3.11, 7.84, 48.02], [-0.24, 4.93, 48.02], [-1.67, 0.57, 46.52], [-4.67, 3.48, 46.51], [-1.67, 6.38, 46.52], [-4.67, 9.29, 46.51], [-0.18, 7.76, 45.01], [-3.16, 5.0, 45.01], [-6.17, 7.76, 45.01], [-9.15, 5.0, 45.01], [-10.65, 6.38, 43.47], [-1.67, 3.48, 43.48], [-4.67, 6.38, 43.47], [-1.67, 9.29, 43.48], [-6.1, 4.93, 41.94], [-9.22, 7.84, 41.94], [-0.11, 4.93, 41.94], [-3.23, 7.84, 41.94], [-10.65, 9.29, 40.44], [-1.67, 0.57, 40.43], [-10.65, 3.48, 40.44], [-1.67, 6.38, 40.43], [-3.18, 10.67, 38.93], [-0.17, 2.1, 38.93], [-3.18, 4.85, 38.93], [-0.17, 7.91, 38.93], [-1.67, 9.29, 37.39], [-4.67, 6.38, 37.4], [-1.67, 3.48, 37.39], [-10.65, 6.38, 37.4], [-3.03, 1.96, 35.87], [-0.22, 10.74, 35.9], [-3.15, 7.86, 35.88], [-0.22, 4.85, 35.84], [-1.66, 0.51, 34.26], [-10.48, 9.29, 34.58], [-1.78, 6.32, 34.43], [-10.7, 3.28, 34.18], [-11.96, 7.64, 33.24], [-3.14, 5.04, 32.71], [-6.85, 8.37, 33.01], [-9.4, 5.05, 32.68], [-5.25, 6.37, 32.12], [-0.88, 9.73, 31.98], [-4.01, 0.08, 53.32], [-6.26, 8.31, 54.48], [-0.57, 10.19, 54.18], [-3.0, 2.22, 54.21], [-6.21, 10.98, 54.37], [-8.75, 2.55, 54.16], [-10.69, 9.28, 52.67], [-7.59, 6.23, 52.65], [-10.72, 3.52, 52.72], [-7.74, 0.66, 52.62], [-9.22, 4.81, 51.04], [-6.19, 7.88, 51.14], [-9.18, 10.68, 51.15], [-6.14, 2.08, 51.06], [-7.66, 3.48, 49.56], [-10.65, 0.57, 49.56], [-7.66, 9.29, 49.56], [-4.67, 0.57, 49.56], [-9.09, 7.84, 48.02], [-6.23, 4.93, 48.02], [-9.09, 2.02, 48.02], [-6.23, 10.75, 48.02], [-7.66, 6.38, 46.52], [-10.65, 9.29, 46.51], [-7.66, 0.57, 46.52], [-10.65, 3.48, 46.51], [-6.17, 1.95, 45.01], [-9.15, 10.82, 45.01], [-0.18, 1.95, 45.01], [-3.16, 10.82, 45.01], [-4.67, 0.57, 43.47], [-7.66, 9.29, 43.48], [-10.65, 0.57, 43.47], [-7.66, 3.48, 43.48], [-0.11, 10.75, 41.94], [-3.23, 2.02, 41.94], [-6.1, 10.75, 41.94], [-9.22, 2.02, 41.94], [-4.67, 3.48, 40.44], [-7.66, 6.38, 40.43], [-4.67, 9.29, 40.44], [-7.66, 0.57, 40.43], [-9.16, 4.85, 38.93], [-6.16, 7.91, 38.93], [-9.16, 10.67, 38.93], [-6.16, 2.1, 38.93], [-7.66, 3.48, 37.39], [-10.65, 0.57, 37.4], [-7.66, 9.29, 37.39], [-4.67, 0.57, 37.4], [-8.95, 7.71, 35.94], [-6.16, 4.85, 35.85], [-9.11, 2.06, 35.88], [-6.25, 10.81, 35.88], [-7.63, 6.22, 34.24], [-4.48, 3.42, 34.24], [-7.64, 0.71, 34.32], [-4.75, 9.27, 34.32], [-6.2, 2.11, 32.76], [-8.99, 10.69, 32.95], [-0.17, 1.8, 32.63], [-3.2, 10.71, 32.82], [-11.11, 11.35, 31.62], [-6.87, 4.62, 32.31]], "relaxed_positions_A": [[-6.99, 2.22, 6.96], [-5.0, 0.53, 7.83], [-5.0, 5.28, 7.78], [-6.99, 10.08, 8.96], [-6.99, 4.04, 9.02], [-4.99, 7.88, 9.94], [-4.99, 1.49, 10.21], [-6.99, 6.42, 11.04], [-6.99, 11.21, 11.29], [-4.99, 9.39, 12.11], [-6.99, 3.57, 13.07], [-4.99, 5.38, 13.84], [-4.99, 0.63, 14.06], [-6.99, 7.3, 14.95], [-6.99, 2.0, 15.23], [-4.99, 9.64, 15.95], [-4.99, 4.33, 16.23], [-6.99, 11.0, 17.12], [-6.99, 6.26, 17.33], [-4.99, 8.07, 18.11], [-6.99, 2.25, 19.06], [-4.99, 0.44, 19.84], [-4.99, 5.18, 20.05], [-6.99, 10.15, 20.94], [-6.99, 3.82, 21.22], [-4.99, 7.81, 21.94], [-4.99, 1.49, 22.22], [-6.99, 6.45, 23.11], [-6.99, 11.2, 23.32], [-4.99, 9.39, 24.1], [-7.0, 3.61, 25.13], [-5.02, 5.52, 25.89], [-5.08, 0.63, 26.09], [-7.01, 7.37, 26.96], [-7.07, 2.04, 27.23], [-4.99, 10.13, 27.87], [-5.01, 4.39, 28.27], [-6.96, 11.04, 29.36], [-6.95, 6.3, 29.38], [-4.89, 7.87, 30.21], [-3.0, 2.22, 6.96], [-1.01, 0.53, 7.83], [-1.0, 5.28, 7.78], [-2.99, 10.08, 8.96], [-3.0, 4.04, 9.02], [-1.0, 7.88, 9.94], [-1.0, 1.49, 10.21], [-3.0, 6.42, 11.04], [-3.0, 11.21, 11.29], [-1.0, 9.39, 12.11], [-2.99, 3.57, 13.07], [-1.0, 5.38, 13.84], [-1.0, 0.63, 14.06], [-2.99, 7.3, 14.95], [-2.99, 2.0, 15.23], [-1.0, 9.64, 15.95], [-1.0, 4.33, 16.23], [-2.99, 11.0, 17.12], [-2.99, 6.26, 17.33], [-1.0, 8.07, 18.11], [-2.99, 2.25, 19.06], [-1.0, 0.44, 19.84], [-1.0, 5.18, 20.05], [-2.99, 10.15, 20.94], [-2.99, 3.82, 21.22], [-1.0, 7.81, 21.94], [-1.0, 1.49, 22.22], [-2.99, 6.45, 23.11], [-2.99, 11.2, 23.32], [-1.0, 9.39, 24.1], [-3.09, 3.62, 25.02], [-1.04, 5.44, 25.84], [-1.0, 0.74, 26.02], [-2.97, 7.27, 26.9], [-2.9, 2.18, 27.21], [-1.02, 9.92, 27.89], [-1.0, 4.17, 28.12], [-2.98, 11.19, 29.18], [-3.05, 6.19, 29.31], [-1.11, 8.21, 29.96], [-10.98, 2.22, 6.96], [-8.99, 0.53, 7.83], [-8.99, 5.28, 7.78], [-10.98, 10.08, 8.96], [-10.98, 4.04, 9.02], [-8.99, 7.88, 9.94], [-8.98, 1.49, 10.21], [-10.98, 6.42, 11.04], [-10.98, 11.21, 11.29], [-8.98, 9.39, 12.11], [-10.98, 3.57, 13.07], [-8.98, 5.38, 13.84], [-8.98, 0.63, 14.06], [-10.98, 7.3, 14.95], [-10.98, 2.0, 15.23], [-8.98, 9.64, 15.95], [-8.98, 4.33, 16.23], [-10.98, 11.0, 17.12], [-10.98, 6.26, 17.33], [-8.98, 8.07, 18.11], [-10.98, 2.25, 19.06], [-8.98, 0.44, 19.84], [-8.98, 5.18, 20.05], [-10.98, 10.15, 20.94], [-10.98, 3.82, 21.22], [-8.98, 7.81, 21.94], [-8.98, 1.49, 22.22], [-10.98, 6.45, 23.11], [-10.98, 11.2, 23.32], [-8.98, 9.39, 24.1], [-10.92, 3.62, 24.99], [-8.99, 5.48, 25.9], [-8.95, 0.6, 26.08], [-11.04, 7.3, 26.99], [-10.96, 2.15, 27.14], [-8.93, 9.76, 28.09], [-9.05, 4.37, 28.27], [-10.97, 11.19, 29.18], [-10.94, 6.37, 29.43], [-9.04, 8.07, 30.21], [-10.0, 5.9, 53.33], [-0.28, 2.5, 54.49], [-6.57, 4.38, 54.19], [-8.99, 8.05, 54.21], [-0.23, 5.16, 54.38], [-2.77, 8.37, 54.17], [-4.71, 3.47, 52.67], [-1.6, 0.42, 52.65], [-4.74, 9.34, 52.73], [-1.76, 6.48, 52.62], [-3.24, 10.63, 51.05], [-0.21, 2.07, 51.15], [-3.2, 4.87, 51.15], [-0.15, 7.9, 51.07], [-1.68, 9.3, 49.56], [-4.67, 6.39, 49.57], [-1.68, 3.48, 49.56], [-10.66, 6.39, 49.57], [-3.11, 2.02, 48.03], [-0.24, 10.75, 48.03], [-3.11, 7.84, 48.03], [-0.24, 4.93, 48.03], [-1.68, 0.57, 46.53], [-4.67, 3.48, 46.52], [-1.68, 6.39, 46.53], [-4.67, 9.3, 46.52], [-0.19, 7.77, 45.02], [-3.17, 5.01, 45.02], [-6.17, 7.77, 45.02], [-9.15, 5.01, 45.02], [-10.66, 6.39, 43.48], [-1.68, 3.48, 43.49], [-4.67, 6.39, 43.48], [-1.68, 9.3, 43.49], [-6.1, 4.93, 41.95], [-9.22, 7.84, 41.95], [-0.12, 4.93, 41.95], [-3.24, 7.84, 41.95], [-10.66, 9.3, 40.45], [-1.68, 0.57, 40.44], [-10.66, 3.48, 40.45], [-1.68, 6.39, 40.44], [-3.18, 10.68, 38.94], [-0.17, 2.1, 38.94], [-3.18, 4.86, 38.94], [-0.17, 7.92, 38.94], [-1.68, 9.3, 37.4], [-4.67, 6.39, 37.4], [-1.68, 3.48, 37.4], [-10.66, 6.39, 37.4], [-3.02, 1.96, 35.87], [-0.22, 10.72, 35.9], [-3.15, 7.87, 35.89], [-0.22, 4.85, 35.85], [-1.65, 0.48, 34.27], [-10.47, 9.29, 34.54], [-1.78, 6.31, 34.44], [-10.7, 3.28, 34.18], [-12.01, 7.65, 33.21], [-3.11, 5.01, 32.71], [-6.81, 8.33, 32.97], [-9.39, 5.06, 32.7], [-5.2, 6.35, 32.16], [-0.91, 9.8, 32.01], [-4.02, 0.08, 53.33], [-6.27, 8.31, 54.49], [-0.58, 10.2, 54.19], [-3.01, 2.23, 54.21], [-6.21, 10.98, 54.38], [-8.75, 2.55, 54.17], [-10.69, 9.28, 52.67], [-7.59, 6.24, 52.65], [-10.73, 3.52, 52.73], [-7.75, 0.66, 52.62], [-9.22, 4.82, 51.05], [-6.2, 7.89, 51.15], [-9.19, 10.69, 51.15], [-6.14, 2.09, 51.07], [-7.66, 3.48, 49.56], [-10.66, 0.57, 49.57], [-7.66, 9.3, 49.56], [-4.67, 0.57, 49.57], [-9.1, 7.84, 48.03], [-6.23, 4.93, 48.03], [-9.1, 2.02, 48.03], [-6.23, 10.75, 48.03], [-7.66, 6.39, 46.53], [-10.66, 9.3, 46.52], [-7.66, 0.57, 46.53], [-10.66, 3.48, 46.52], [-6.17, 1.95, 45.02], [-9.15, 10.83, 45.02], [-0.19, 1.95, 45.02], [-3.17, 10.83, 45.02], [-4.67, 0.57, 43.48], [-7.66, 9.3, 43.49], [-10.66, 0.57, 43.48], [-7.66, 3.48, 43.49], [-0.12, 10.75, 41.95], [-3.24, 2.02, 41.95], [-6.1, 10.75, 41.95], [-9.22, 2.02, 41.95], [-4.67, 3.48, 40.45], [-7.66, 6.39, 40.44], [-4.67, 9.3, 40.45], [-7.66, 0.57, 40.44], [-9.17, 4.86, 38.94], [-6.16, 7.92, 38.94], [-9.17, 10.68, 38.94], [-6.16, 2.1, 38.94], [-7.66, 3.48, 37.4], [-10.66, 0.57, 37.4], [-7.66, 9.3, 37.4], [-4.67, 0.57, 37.4], [-8.94, 7.7, 35.93], [-6.15, 4.84, 35.85], [-9.1, 2.07, 35.89], [-6.26, 10.81, 35.89], [-7.61, 6.23, 34.25], [-4.47, 3.43, 34.25], [-7.64, 0.71, 34.34], [-4.77, 9.25, 34.33], [-6.2, 2.13, 32.77], [-8.99, 10.72, 32.97], [-0.16, 1.77, 32.64], [-3.25, 10.72, 32.82], [-11.09, 11.34, 31.6], [-6.88, 4.62, 32.26]], "largest_force_eV_per_A": 0.045}, "notes_on_the_results": {"warnings": ["The slab of Cu₂ZnGeTe₄ carries a field, by which its levels are put 0.16 eV higher at the interface than in its middle. The values are less sure for that.", "Cu₂ZnGeTe₄'s bare levels, and so the dipole, are those of its partly filled plane, and may be far from a real surface's. So may the line-up, where the crystals hardly bond.", "Spin–orbit coupling may close or invert Cu₂ZnGeTe₄'s gap, so its edges may be out by a few tenths of an eV.", "r²SCAN all but closes Cu₂ZnGeTe₄'s gap, so its edges are less sure.", "The joined cell has next to no gap in r²SCAN, so the offsets depend on how the states there are filled.", "The joined cell has rearranged, moving an atom of Ge in Cu₂ZnGeTe₄ by 1.7 Å, and another search could end elsewhere.", "Alone, the slab of Cu₂ZnGeTe₄ has rearranged, moving an atom of Cu by 2.5 Å. Its bare levels are that slab's, and the work is measured against it.", "Another arrangement ties with the reported one, so its values could have come first.", "The comparison with measurements was made on an earlier build than this pair's runs, and wasn't repeated on theirs.", "The comparison with measurements had no search of the whole zone, and took every spin–orbit shift from r²SCAN, so it doesn't test how the edges of Cu₂ZnGeTe₄ are found here."], "why_null": "Values of bare_ionisation_energy_eV and bare_electron_affinity_eV that aren't known to be sound are left out."}, "run_times": ["structure search with the learned potential PET-MAD and D3 (248 atoms): 460 s on 16 vCPUs (Intel Xeon).", "r²SCAN+rVV10 potentials and edges of a bulk crystal in our DFT code, 2 runs (8 to 20 atoms): 10 to 27 s each on 16 vCPUs (AMD EPYC).", "HSE06 band edges of a bulk crystal in our DFT code, 2 runs (8 to 20 atoms): 16 to 43 s each on 16 vCPUs (AMD EPYC).", "r²SCAN+rVV10 relaxation of a slab in our DFT code (248 atoms): 580 s on 60 vCPUs (AMD EPYC).", "r²SCAN+rVV10 single point of a slab in our DFT code (248 atoms): 256 s on 60 vCPUs (Intel Xeon).", "r²SCAN+rVV10 relaxation of a slab in our DFT code, 2 runs (120 to 128 atoms): 217 to 332 s each on 16 vCPUs (AMD EPYC).", "r²SCAN+rVV10 single point of a slab in our DFT code, 2 runs (120 to 128 atoms): 164 to 289 s each on 16 vCPUs (AMD EPYC, Intel Xeon).", "r²SCAN+rVV10 relaxation of a slab in our DFT code, with no result as it stopped with an error, 2 runs: 451 to 472 s each on 16 vCPUs (AMD EPYC).", "r²SCAN+rVV10 single point of a slab in our DFT code, with no result as it stopped with an error, 2 runs: 435 to 440 s each on 16 vCPUs (AMD EPYC).", "structure search with the learned potential PET-MAD and D3 (248 atoms): 481 s on 16 vCPUs (Intel Xeon).", "r²SCAN+rVV10 single point of a slab in our DFT code, 2 runs (248 atoms): 228 to 269 s each on 16 vCPUs (AMD EPYC).", "r²SCAN+rVV10 single point of a slab in our DFT code, 3 runs (120 to 128 atoms): 176 to 323 s each on 8 vCPUs (AMD EPYC, Intel Xeon).", "potentials and band edges of a bulk crystal in our DFT code, in r²SCAN+rVV10, 2 runs (8 to 20 atoms): 6 to 22 s each on 16 vCPUs (AMD EPYC, Intel Xeon).", "r²SCAN+rVV10 relaxation of a slab in our DFT code (248 atoms): 300 s on 32 vCPUs (Intel Xeon).", "r²SCAN+rVV10 relaxation of a slab in our DFT code (128 atoms): 155 s on 16 vCPUs (AMD EPYC).", "HSE06 band edges of Sb₂Se₃, at listed points and over the zone, in our DFT code (20 atoms): 54 s on 16 vCPUs (Intel Xeon).", "HSE06 band edges of Cu₂ZnGeTe₄, at listed points and over the zone, in our DFT code (8 atoms): 28 s on 16 vCPUs (Intel Xeon).", "HSE06 band edges of Cu₂ZnGeTe₄ over the zone, without and with spin–orbit coupling, each started from r²SCAN, in our DFT code (8 atoms): 284 s on 16 vCPUs (Intel Xeon)."]}